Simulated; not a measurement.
{"film": "amorphous In–Ga–Zn oxide (In:Ga:Zn = 3:2:1)", "defect": "one added O", "series": "Added O atoms in amorphous In–Ga–Zn oxide (In:Ga:Zn = 3:2:1), from site to site", "method": "Plane-wave PAW DFT in our DFT code, at the one k-point (¼, ¼, ¼) and at the film's own fixed lattice. r²SCAN found the structures, with the middle of a smooth cutoff at 330 eV in the searches and then at 540 eV. HSE06, DD-PBE0 and HISS are single points at those structures, at 510 eV. DD-PBE0 has 1/ε∞ = 0.267 of exact exchange, by the film's calculated ε∞, and HISS is a double range-separated hybrid. An even number of electrons was relaxed without spin, and then tested for a lower magnetic state in r²SCAN, but in the hybrids only at a peroxide's saddles with a narrow gap. \"HSE06, relaxed\" is no single point, but has each structure converged again in HSE06. At each charge DFT relaxed starting structures about the site. Where a first round of those gave a form of the wanted sort, with an even number of electrons, a learned potential proposed more. The lowest form of that sort was taken, which needn't be the lowest in the cell. Where hops were searched, it then settled, step by step, into any lower minimum that it reaches with its charge kept, either over less than 0.2 eV or, if that minimum is no hop away, by a way no higher than its lowest hop. The film wasn't annealed about it. At −2 the added O is an oxide ion like the rest, and is taken to be the one that is left over when all O are matched to the perfect film's sites by the least movement. At 0 two O are bonded, as a peroxide. The first starts lay within about 3.5 Å of the chosen O, and were followed wherever they relaxed to. The charge −1, which has one hole within 4.2 Å of the added O, was searched from their forms. A single hole counts as trapped if two atoms have at least 0.45 of its spin in r²SCAN, by Hirshfeld's moments. r²SCAN tends to spread a hole, and to distort the film too little about it. It may find none where a hybrid would, and the hybrids' single points may bind one too weakly. That, or a missed form, would make the correlation energy U too low. So a hole was also relaxed in HSE06 directly, with the metals pushed back from one O near the defect, and the spin set there. It began from r²SCAN's lowest minimum, or from the form with no hole, and r²SCAN's starts may include its result. In \"HSE06, relaxed\", levels and comparisons between sites take the lower of the two forms, unless that hole went over 4.2 Å away. Where it's over 0.1 eV the lower, those comparisons leave out the other methods' values that involve this charge, as a film's means always do. They leave out those values in every method where HSE06's hole didn't stay at the defect, and r²SCAN's lies over 0.2 eV above one that spread or went elsewhere. A hop moves the defect by over 1.5 Å, or changes which anions are bonded to each other. It keeps its charge all the way, and in r²SCAN has a barrier back of at least 0.15 eV. Ways on which the charge leaves for a band weren't aimed at, and don't count. An oxide ion often moves by pushing on the next, so any O within 3 Å of it may make that move. But where the spare's own place moves no more than 1.5 Å, it's called a rearrangement, and isn't ranked among the ion's hops. A peroxide's paths were searched without spin, so a lower one on which its two holes part would be missed. A hop's barrier is r²SCAN's highest saddle over the start, with no zero-point energy or correction for images. Where it has several, those within 0.1 eV of that one were tested too, and some lower ones, as where its prefactor is large. So was every saddle at which a peroxide's bond is over 1.6 Å long, or shared with a third O, as the hybrids raise those. Its rate adds the waiting time over any of them that lengthens the wait by a quarter or more in some method. An untested one may still be the slowest. A rate is along that one way, and counts no time in any minimum but the start. A hop's end may fall further. A single hop may be undone, so these aren't the activation energies of diffusion. Climbing-image nudged elastic bands (NEBs) ran towards the likeliest neighbouring minima. A saddle was sought at each hump, and any that converged was relaxed down both sides, until saddles, or NEBs with no hump, joined the two ends, or a few rounds had run. The lowest hops found are given, with each sort of end in turn. Rates are from harmonic transition-state theory with quantum modes and no thermal expansion, times Skodje and Truhlar's tunnelling factor for a parabolic barrier. A prefactor is one saddle's rate divided by exp(−barrier/kT), so it includes the zero-point energy, which the barrier leaves out. Every method's rate has r²SCAN's prefactor, in which any other mode within 15 cm⁻¹ of zero counts as 15. The modes are the whole cell's, at the lower cutoff. Structures and charges are r²SCAN's. A way that was still unjoined after a few rounds of NEBs was dropped, unless those put it under every joined hop, in which case more were run. In, Ga and Zn count as bonded to O, F or N within 2.65, 2.35 and 2.5 Å, and to Cl within 0.35 more. Two anions are bonded within 2.1 Å, or 2.3 with Cl. A metal's count of O leaves out an added O₂. Its bond to O is broken or made if it passes that length by 0.15 Å on both sides.", "film's_making": "The film is modelled by 8 cubic, periodic and stoichiometric cells of 174 atoms, with no surface and no hydrogen of their own. A learned potential cooled each from a melt, at 10 K/ps from 1,900 to 700 K, at no pressure. r²SCAN relaxed the cells to zero pressure, though a cube keeps a shear stress of about 1 GPa, and aged them: it put a vacancy (neutral, and +2) or a proton at each O, or a hydride beside each metal atom, relaxed, undid that and relaxed again, and kept any form that was over 0.04 eV lower with no O–O or metal–metal bond. A wider search can still find lower ones. A sputtered or ALD film isn't made so, and its structure may differ.", "known_errors": "At 14 sites of seven such defects in two compositions, r²SCAN's search was repeated with about twice the starts and paths. Two, of F and Cl in an O's place, found lower starts and hadn't ended. Of the others' 14 lowest barriers, eight stayed within 0.05 eV, and six fell, by 3 to 23%, so a lower hop is often missed. Converged again in cells four times as large, in r²SCAN at the lower cutoff, 13 barriers moved by 0.06 eV (root mean square; 4% of their mean), and one of them by about 20%. Another, which moves 26 atoms, didn't converge there. At the same structures, 94 r²SCAN barriers, none of them O₂'s, differed in VASP by 0.05 eV (root mean square; 4% of their mean), and the oxide ion's by 9%. Against the RPA at the same structures, 131 barriers of F, Cl, N₂ and the oxide ion differed by 8% in r²SCAN, 4% in HSE06, 5% in DD-PBE0 and 14% in HISS (root mean squares, over their mean of 1.3 eV). But 31 of a peroxide were on average 5% under the RPA's in r²SCAN, and 28% over it in HSE06, 33% in DD-PBE0 and 55% in HISS. These defects' prefactors weren't tested, and nor was the harmonic approximation.", "lab_check": "We know of no measured barrier or rate that is surely this defect's, so these values are unchecked.", "cell": {"atoms": "In36 Ga24 Zn12 O102", "side_Å": 13.07, "film's_density_g/cm³": 6.15}, "site": "cell 1, site 157, an O that was chosen at random, apart from its cell's others", "charges": [{"charge": "−2", "start": {"it_is": "an oxide ion", "its_anions": [{"atom": "O", "its_metals_(and_how_many_O_each_has)": "Ga at 1.87 Å (5 O), Zn at 1.96 Å (5 O), In at 2.12 Å (5 O)", "Bader_charge_e": -1.28}]}, "other_charges'_lowest_forms,_with_electrons_at_the_conduction_edge": {"0": {"away_Å": 2.0, "over_this_start,_with_that_move_but_no_barrier_eV": {"r²SCAN": 1.35, "HSE06": 1.62, "DD-PBE0": 2.36, "HISS": 2.47, "HSE06, relaxed": 1.69}}, "−1": {"away_Å": 0.1, "over_this_start,_with_that_move_but_no_barrier_eV": {"r²SCAN": 0.85, "HSE06": 1.17, "DD-PBE0": 1.54, "HISS": 1.56, "HSE06, relaxed": 1.22}}}, "search": "22 relaxations at neighbouring places, 14 NEBs and 17 saddles, some of which may be the same", "hops": [{"hop": "the spare oxide ion moves on", "the_spare's_place_moves,_whichever_O_takes_it,_by_Å": 1.64, "saddles_on_the_way": 1, "film's_change": {"furthest_move": "O by 1.64 Å", "move_over_0.5_Å": "5 O and 1 In", "bonds_broken": "1 In–O, 1 Ga–O and 2 Zn–O", "bonds_made": "1 Ga–O"}, "saddle": {"its_unstable_mode_moves_most": "O", "moving_O's_metals": "Zn at 1.96 Å (4 O), Ga at 2.07 Å (6 O), In at 2.11 Å (5 O)", "atoms_within_3.5_Å_of_the_moving_O_xyz": "O 0.00 0.00 0.00; Zn -1.05 -0.27 -1.63; Ga -0.13 2.02 -0.39; In 1.32 -1.37 0.91; O 1.19 1.52 -1.69; Ga 2.23 0.07 -1.56; O 1.83 -1.75 -1.12; O -1.36 2.43 0.93; O -1.41 1.62 -2.00; O -2.64 -1.06 -0.88; O 2.18 0.15 2.13; Ga -2.20 -2.43 0.30; O 1.20 2.97 0.77; O -0.62 -3.32 -0.13; O 0.60 -2.04 2.70; Zn 0.24 -2.90 -1.86; O -0.50 -1.54 -3.08", "imaginary_wavenumber_cm⁻¹": 64}, "end": {"it_is": "an oxide ion", "its_anions": [{"atom": "O", "its_metals_(and_how_many_O_each_has)": "Ga at 1.93 Å (5 O), Zn at 1.99 Å (4 O), In at 2.23 Å (5 O), Ga at 2.27 Å (6 O)", "Bader_charge_e": -1.3}]}, "end_over_the_start_eV": {"r²SCAN": 0.8, "HSE06": 0.79, "DD-PBE0": 0.79, "HISS": 0.8, "HSE06, relaxed": 0.79}, "barrier_eV": {"r²SCAN": 1.11, "HSE06": 1.12, "DD-PBE0": 1.12, "HISS": 1.13, "HSE06, relaxed": 1.12}, "barrier's_range_across_methods": {"eV": 0.01, "percent_of_their_mean": 1}, "zero-point_change_eV": -0.01, "rates": {"100 °C": {"prefactor_THz": 11.0, "log10_of_the_rate_per_second": {"r²SCAN": -2.0, "HSE06": -2.1, "DD-PBE0": -2.1, "HISS": -2.2, "HSE06, relaxed": -2.0}, "range_in_decades": 0.2}, "250 °C": {"prefactor_THz": 12.0, "log10_of_the_rate_per_second": {"r²SCAN": 2.3, "HSE06": 2.3, "DD-PBE0": 2.2, "HISS": 2.2, "HSE06, relaxed": 2.3}, "range_in_decades": 0.1}, "400 °C": {"prefactor_THz": 12.0, "log10_of_the_rate_per_second": {"r²SCAN": 4.7, "HSE06": 4.7, "DD-PBE0": 4.7, "HISS": 4.6, "HSE06, relaxed": 4.7}, "range_in_decades": 0.1}}}, {"hop": "the spare oxide ion moves on", "the_spare's_place_moves,_whichever_O_takes_it,_by_Å": 4.42, "saddles_on_the_way": 1, "film's_change": {"furthest_move": "O by 2.30 Å", "move_over_0.5_Å": "4 O and 1 In", "bonds_broken": "2 In–O, 1 Ga–O and 1 Zn–O", "bonds_made": "2 In–O and 1 Zn–O"}, "saddle": {"its_unstable_mode_moves_most": "O", "moving_O's_metals": "Zn at 1.98 Å (5 O), In at 2.04 Å (5 O)", "atoms_within_3.5_Å_of_the_moving_O_xyz": "O 0.00 0.00 0.00; Zn -0.64 1.38 -1.27; In -1.28 -1.13 1.12; O -0.24 0.01 -2.70; In 2.11 -1.35 -1.29; O 0.36 -1.18 2.53; O -1.45 2.48 0.24; In 0.41 2.65 1.34; O 2.96 0.35 -0.40; O 1.05 2.75 -0.64; O 1.85 -2.75 0.40; O -2.19 -1.95 -1.65; Ga 2.50 1.82 -1.33", "imaginary_wavenumber_cm⁻¹": 97}, "end": {"it_is": "an oxide ion", "its_anions": [{"atom": "O", "its_metals_(and_how_many_O_each_has)": "Zn at 2.06 Å (5 O), In at 2.10 Å (5 O), In at 2.16 Å (6 O)", "Bader_charge_e": -1.26}]}, "end_over_the_start_eV": {"r²SCAN": 0.85, "HSE06": 0.84, "DD-PBE0": 0.84, "HISS": 0.81, "HSE06, relaxed": 0.82}, "barrier_eV": {"r²SCAN": 1.14, "HSE06": 1.09, "DD-PBE0": 1.09, "HISS": 1.06, "HSE06, relaxed": 1.1}, "barrier's_range_across_methods": {"eV": 0.08, "percent_of_their_mean": 7}, "zero-point_change_eV": 0.01, "rates": {"100 °C": {"prefactor_THz": 4.5, "log10_of_the_rate_per_second": {"r²SCAN": -2.8, "HSE06": -2.1, "DD-PBE0": -2.1, "HISS": -1.7, "HSE06, relaxed": -2.2}, "range_in_decades": 1.1}, "250 °C": {"prefactor_THz": 5.3, "log10_of_the_rate_per_second": {"r²SCAN": 1.7, "HSE06": 2.2, "DD-PBE0": 2.2, "HISS": 2.5, "HSE06, relaxed": 2.1}, "range_in_decades": 0.8}, "400 °C": {"prefactor_THz": 5.7, "log10_of_the_rate_per_second": {"r²SCAN": 4.2, "HSE06": 4.6, "DD-PBE0": 4.6, "HISS": 4.8, "HSE06, relaxed": 4.5}, "range_in_decades": 0.6}}}], "barriers_of_the_other_hops_that_were_found,_in_r²SCAN_at_the_lower_cutoff_eV": [1.41, 1.64, 1.97, 1.98], "notes": ["In r²SCAN, another charge's lowest form lies under the top of every hop that was found, so it may sooner change its charge. Doing so in place may take more."]}, {"charge": "0", "start": {"it_is": "a peroxide ion", "bonds": ["O–O at 1.492 Å"], "its_anions": [{"atom": "O", "its_metals_(and_how_many_O_each_has)": "In at 2.15 Å (5 O), Zn at 2.17 Å (6 O), In at 2.55 Å (6 O)", "Bader_charge_e": -0.68}, {"atom": "O", "its_metals_(and_how_many_O_each_has)": "Ga at 1.88 Å (4 O), Zn at 2.19 Å (6 O)", "Bader_charge_e": -0.72}]}, "other_charges'_lowest_forms,_with_electrons_at_the_conduction_edge": {"−1": {"away_Å": 1.9, "over_this_start,_with_that_move_but_no_barrier_eV": {"r²SCAN": -0.5, "HSE06": -0.45, "DD-PBE0": -0.83, "HISS": -0.9, "HSE06, relaxed": -0.48}}, "−2": {"away_Å": 2.0, "over_this_start,_with_that_move_but_no_barrier_eV": {"r²SCAN": -1.35, "HSE06": -1.62, "DD-PBE0": -2.36, "HISS": -2.47, "HSE06, relaxed": -1.69}}}, "search": "36 relaxations at neighbouring places, 13 NEBs and 18 saddles, some of which may be the same", "hops": [{"hop": "the O–O bond passes to another pair of O", "saddles_on_the_way": 1, "film's_change": {"furthest_move": "O by 1.67 Å", "move_over_0.5_Å": "1 O", "bonds_broken": "1 In–O and 1 Zn–O", "bonds_made": "1 In–O"}, "saddle": {"its_unstable_mode_moves_most": "O", "bonds": ["O–O at 1.954 Å", "O–O at 1.950 Å"], "its_anions": [{"atom": "O", "its_metals_(and_how_many_O_each_has)": "Ga at 1.84 Å (4 O), Zn at 1.94 Å (4 O), In at 2.63 Å (6 O)", "Bader_charge_e": -1.03}, {"atom": "O", "its_metals_(and_how_many_O_each_has)": "In at 2.08 Å (6 O), In at 2.30 Å (6 O)", "Bader_charge_e": -0.63}, {"atom": "O", "its_metals_(and_how_many_O_each_has)": "Ga at 1.85 Å (4 O), Zn at 1.96 Å (4 O), In at 2.57 Å (6 O)", "Bader_charge_e": -1.04}], "moving_O's_metals": "In at 2.08 Å (6 O), In at 2.30 Å (6 O)", "atoms_within_3.5_Å_of_the_moving_O_xyz": "O 0.00 0.00 0.00; O 1.51 0.25 1.21; O -1.70 0.30 -0.92; In -0.67 1.61 1.13; In 1.08 -0.73 -1.89; O 0.52 1.36 -2.13; O -0.03 -2.02 1.79; Zn 2.56 1.21 -0.14; Ga 1.61 -1.27 2.25; Ga -1.35 1.40 -2.35; O 1.63 -2.54 -0.83; Zn -2.76 -1.30 -0.72; O -1.01 3.13 -0.37; O 3.10 -0.25 -1.31; O 1.71 2.91 0.21; O -1.75 -2.99 -0.36", "imaginary_wavenumber_cm⁻¹": 342}, "end": {"it_is": "a peroxide ion", "bonds": ["O–O at 1.483 Å"], "its_anions": [{"atom": "O", "its_metals_(and_how_many_O_each_has)": "In at 2.19 Å (5 O), In at 2.35 Å (6 O)", "Bader_charge_e": -0.65}, {"atom": "O", "its_metals_(and_how_many_O_each_has)": "Ga at 1.88 Å (5 O), Zn at 2.00 Å (4 O)", "Bader_charge_e": -0.73}]}, "end_over_the_start_eV": {"r²SCAN": 0.1, "HSE06": 0.15, "DD-PBE0": 0.16, "HISS": 0.2, "HSE06, relaxed": 0.15}, "barrier_eV": {"r²SCAN": 1.12, "HSE06": 1.51, "DD-PBE0": 1.56, "HISS": 1.81, "HSE06, relaxed": 1.52}, "barrier's_range_across_methods": {"eV": 0.69, "percent_of_their_mean": 46}, "zero-point_change_eV": -0.03, "rates": {"100 °C": {"prefactor_THz": 7.8, "log10_of_the_rate_per_second": {"r²SCAN": -2.2, "HSE06": -7.5, "DD-PBE0": -8.2, "HISS": -11.6, "HSE06, relaxed": -7.6}, "range_in_decades": 9.3}, "250 °C": {"prefactor_THz": 6.7, "log10_of_the_rate_per_second": {"r²SCAN": 2.0, "HSE06": -1.7, "DD-PBE0": -2.2, "HISS": -4.6, "HSE06, relaxed": -1.8}, "range_in_decades": 6.7}, "400 °C": {"prefactor_THz": 6.3, "log10_of_the_rate_per_second": {"r²SCAN": 4.4, "HSE06": 1.5, "DD-PBE0": 1.1, "HISS": -0.8, "HSE06, relaxed": 1.4}, "range_in_decades": 5.2}}}], "barriers_of_the_other_hops_that_were_found,_in_r²SCAN_at_the_lower_cutoff_eV": [1.16, 1.29, 1.8, 2.03], "notes": ["In r²SCAN, HSE06, DD-PBE0, HISS and relaxed HSE06, another charge's lowest form lies under the top of every hop that was found, so it may sooner change its charge in a film that has free electrons. Doing so in place may take more."]}], "note_on_the_runs": "A run of rough relaxations has up to four, with the time of all and the steps of the longest.", "run_times": ["rough r²SCAN relaxations of a search, in our DFT code, 15 runs (175 atoms): 438 to 1,636 s each on 4 vCPUs (AMD EPYC, AMD EPYC 9755, Intel Xeon).", "rough r²SCAN bands, with their saddles and descents, in our DFT code, 27 runs (175 atoms): 565 to 2,515 s each on 4 vCPUs (AMD EPYC, AMD EPYC 9755, Intel Xeon).", "r²SCAN saddle search and single point, in our DFT code, 3 runs (175 atoms): 290 to 571 s each on 8 vCPUs (AMD EPYC 9755, Intel Xeon 6975P-C).", "single points in HSE06, DD-PBE0, HISS, with the search for lower states, in our DFT code, 6 runs (175 atoms): 40 to 62 s each on one H100.", "HSE06 saddle search and single point, in our DFT code, 3 runs (175 atoms): 31 to 38 s each on one H100.", "r²SCAN relaxation and single point, in our DFT code, 3 runs (175 atoms): 254 to 267 s each on 8 vCPUs (AMD EPYC 9755).", "HSE06 relaxation and single point, in our DFT code, 3 runs (175 atoms): 27 to 34 s each on one H100.", "the whole cell's rough r²SCAN force constants, by finite differences, in our DFT code, 5 runs (175 atoms): 184 to 245 s each on one H100."]}